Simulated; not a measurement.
{"material": "amorphous Y₄₄Si₃₆Al₁₄Ti₆ oxynitride with 16% N", "family": "silicate, aluminate and oxynitride glasses", "design": {"Al": 14, "Mg": 0, "Sr": 0, "La": 0, "Y": 44, "Sc": 0, "Ta": 0, "Ti": 6, "nitrogen": 16}, "nominal_atomic_percent": {"Y": 17.03, "Si": 13.94, "Al": 5.42, "Ti": 2.32, "O": 51.48, "N": 9.81}, "method": "One small cell of this glass, which a learned potential quenched from the melt. r²SCAN in the DFT code relaxed the atoms without spin, in a cell whose volume the potential had set, and HSE06 was run on the result. A gap lies between a cell's highest filled and lowest empty levels at Γ, so tail and defect states count. The formation energy is from the elements' crystals and O₂ and N₂ molecules, with no correction. The quench is many orders of magnitude faster than any real melt's, and the glass has no hydrogen or pores, so a deposited film may be denser or lighter. This composition may crystallise, unmix or lose nitrogen when it is really melted.", "check_against_measurements": "None of these values has been checked against measurements.", "atoms_in_the_cell": {"Al": 4, "N": 8, "O": 41, "Si": 11, "Ti": 2, "Y": 14}, "shows_crystalline_order": false, "formation_energy_ev_per_atom": -3.019, "r2scan_gap_ev": 3.389, "hse06_gap_ev": 4.465, "relaxation": {"converged": true, "steps": 11, "energy_change_ev": -0.188, "largest_force_left_ev_per_angstrom": 0.033}, "structure_from_the_learned_potential": {"cubic_cell_side_angstrom": 10.171, "positions_angstrom": {"Al": [[9.926, 3.783, 6.245], [2.991, 1.203, 9.394], [6.314, 0.971, 1.966], [1.616, 6.373, 7.114]], "N": [[7.734, 6.749, 8.81], [2.541, 0.729, 4.937], [2.967, 2.613, 0.492], [7.634, 2.146, 4.849], [8.513, 8.123, 3.859], [8.982, 5.206, 0.775], [8.283, 4.791, 3.488], [0.314, 6.395, 3.16]], "O": [[4.157, 10.163, 8.967], [2.86, 3.422, 5.74], [0.764, 5.192, 5.949], [5.414, 5.415, 7.66], [7.609, 7.728, 1.239], [3.261, 2.366, 8.041], [7.193, 0.823, 0.474], [1.324, 9.665, 6.892], [5.815, 4.426, 4.976], [8.654, 9.261, 8.208], [2.217, 4.753, 8.108], [5.412, 5.453, 0.777], [9.804, 7.458, 9.793], [2.957, 6.843, 6.038], [6.532, 2.724, 2.181], [0.094, 3.017, 4.712], [3.656, 5.738, 3.406], [0.276, 8.796, 1.81], [3.248, 2.826, 3.363], [0.6, 4.001, 2.227], [6.935, 7.015, 6.241], [5.45, 8.043, 8.103], [3.535, 8.099, 1.631], [9.202, 1.314, 2.869], [6.616, 9.711, 2.947], [4.708, 8.904, 5.244], [2.7, 5.715, 0.651], [1.072, 8.796, 4.274], [2.128, 0.701, 2.213], [4.991, 1.796, 5.269], [5.853, 7.236, 3.152], [4.563, 0.905, 2.155], [8.37, 4.313, 6.679], [9.823, 0.624, 5.409], [2.178, 7.467, 8.435], [6.17, 3.184, 9.037], [0.731, 2.772, 7.333], [9.998, 7.134, 7.106], [1.461, 0.218, 9.549], [6.847, 0.934, 7.251], [9.732, 2.316, 9.885]], "Si": [[9.544, 5.144, 2.421], [2.269, 3.344, 7.268], [7.178, 8.132, 2.804], [9.215, 1.818, 4.376], [9.098, 7.714, 8.293], [1.157, 10.076, 5.333], [3.469, 2.099, 4.881], [10.113, 8.055, 3.23], [8.386, 6.687, 0.239], [3.237, 1.878, 1.982], [6.37, 6.735, 7.775]], "Ti": [[4.188, 6.331, 1.767], [6.931, 3.596, 3.805]], "Y": [[1.823, 4.739, 3.979], [10.076, 0.752, 8.039], [6.366, 9.952, 8.935], [8.757, 6.261, 5.248], [4.924, 6.473, 5.12], [6.517, 0.09, 5.31], [3.496, 9.374, 3.408], [6.47, 3.155, 6.815], [7.696, 3.13, 0.308], [0.221, 0.774, 1.259], [1.085, 4.124, 0.139], [3.447, 8.805, 7.226], [4.377, 4.364, 9.423], [1.808, 7.962, 0.261]]}}, "structure_relaxed_by_dft": {"cubic_cell_side_angstrom": 10.171, "positions_angstrom": {"Al": [[9.971, 3.785, 6.265], [2.977, 1.205, 9.376], [6.346, 1.037, 1.944], [1.653, 6.369, 7.122]], "N": [[7.731, 6.762, 8.823], [2.539, 0.645, 4.869], [2.875, 2.661, 0.433], [7.663, 2.171, 4.901], [8.421, 8.175, 3.835], [8.879, 5.215, 0.842], [8.298, 4.764, 3.602], [0.245, 6.402, 3.189]], "O": [[4.146, 10.142, 9.031], [2.917, 3.372, 5.697], [0.778, 5.209, 5.939], [5.426, 5.425, 7.687], [7.562, 7.768, 1.225], [3.317, 2.294, 7.986], [7.263, 0.847, 0.483], [1.348, 9.658, 6.881], [5.845, 4.398, 5.062], [8.687, 9.262, 8.255], [2.289, 4.72, 8.071], [5.374, 5.49, 0.811], [9.816, 7.411, 9.824], [2.981, 6.85, 6.048], [6.596, 2.764, 2.182], [0.138, 3.026, 4.723], [3.653, 5.686, 3.425], [0.222, 8.798, 1.806], [3.161, 2.802, 3.293], [0.541, 4.012, 2.215], [6.946, 6.987, 6.257], [5.469, 8.054, 8.107], [3.556, 8.112, 1.648], [9.238, 1.316, 2.914], [6.42, 9.706, 2.904], [4.807, 8.866, 5.282], [2.665, 5.761, 0.686], [0.926, 8.751, 4.332], [2.169, 0.636, 2.116], [4.981, 1.651, 4.965], [5.781, 7.243, 3.126], [4.583, 1.02, 1.973], [8.44, 4.26, 6.835], [9.822, 0.638, 5.463], [2.215, 7.445, 8.454], [6.131, 3.19, 9.076], [0.804, 2.753, 7.311], [10.018, 7.126, 7.143], [1.438, 0.227, 9.52], [6.76, 0.937, 7.28], [9.741, 2.366, 9.87]], "Si": [[9.48, 5.144, 2.459], [2.343, 3.303, 7.237], [7.097, 8.148, 2.783], [9.24, 1.835, 4.413], [9.115, 7.702, 8.335], [1.139, 10.037, 5.315], [3.432, 2.037, 4.781], [10.044, 8.069, 3.226], [8.353, 6.697, 0.257], [3.183, 1.889, 1.894], [6.374, 6.746, 7.78]], "Ti": [[4.142, 6.338, 1.802], [6.926, 3.577, 3.846]], "Y": [[1.785, 4.737, 3.956], [10.096, 0.751, 8.004], [6.344, 9.94, 8.988], [8.778, 6.289, 5.278], [4.934, 6.448, 5.119], [6.595, 0.077, 5.326], [3.845, 9.465, 3.337], [6.519, 3.198, 6.868], [7.698, 3.161, 0.297], [0.188, 0.766, 1.258], [1.04, 4.142, 0.13], [3.482, 8.803, 7.205], [4.369, 4.429, 9.446], [1.835, 8.015, 0.281]]}}, "run_times": ["a learned potential's quench at 7 K/ps in LAMMPS, 4 melts to a run, 4 runs (398 to 400 atoms): 3,611 to 6,013 s each on 4 vCPUs (AMD EPYC).", "a learned potential's quench of 6 small cells in LAMMPS (80 atoms): 284 s on 4 vCPUs (AMD EPYC).", "r²SCAN relaxation, 6 runs (80 to 83 atoms): 37 to 61 s each on 16 vCPUs (AMD EPYC, Intel Xeon).", "r²SCAN single point, 6 runs (80 to 83 atoms): 6 to 15 s each on 16 vCPUs (AMD EPYC, Intel Xeon).", "HSE06 single point, 6 runs (80 to 83 atoms): 16 to 24 s each on 16 vCPUs (AMD EPYC, Intel Xeon)."]}